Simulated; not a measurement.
{"formula": "Ba5Sr2Nb3O15", "space_group": "I4", "property": "orbital make-up of the electronic states", "method": {"name": "r²SCAN, with Löwdin's projections of the states", "program": "our DFT code", "known_error": "In our tests on 61 crystals, our DFT code and VASP agreed within 0.05 eV on a centre and 1 point on a share nine times in ten, but another choice of orbitals often changes a share by 10 to 60% of itself, and typically moves a centre by 0.1 eV, or by 0.3 for an early metal's d and 0.7 for a metal's p."}, "notes": ["Our DFT code projects the states on free atoms' orbitals, made orthogonal by Löwdin's method, and our own script averages over energy, so counts and shares are approximate.", "A shell's centre is the mean energy of the middle 80% of its filled states, over all its element's atoms, and its marks are the means around their 10% and 90% points. Its count includes its share of the bonds, so a formally empty shell has one too.", "What a shell has below the lowest energy that is counted, as in the 2s bands of N, O and F, is left out, so its count can be short.", "Energies are from the Fermi level, and states are counted down to −12 eV, or −17 for Ba 5p. A shell may have gaps between its marks, so its centre is a mean and needn't be a level. Weight in a distant band can pull a mark far out, and the centre too.", "Densities of states are of both spins, and are converged to about 5%, except beside narrow peaks and in dips. Those at the Fermi level are averaged over about 0.1 eV, so beside a steep edge they take in its tail.", "The rest of the states lies in shells that aren't named, such as most elements' outer s, or in no orbital, as between the atoms. Most metals' empty p shells aren't projected on, so their neighbours' counts and shares take in part of that weight.", "The empty d shells of Ba and Sr are projected on for the shares, and not for the counts.", "The d shells of Ba and Sr are wide enough to take in part of the neighbours' states, so their weight at the Fermi level can be too high.", "These states are calculated without spin–orbit coupling, which would split Ba 5p.", "The remaining notes are on the crystal's structure and ground state.", "Without a U, r²SCAN can turn an insulating oxide or halide with moments into a metal.", "r²SCAN can give a metal moments that are too large, or that the real one lacks, and can choose the wrong order."], "caution": "The crystal's structure or ground state is in some doubt; see the notes after the results.", "values": {"filled_shells": {"Ba 5p": {"electrons_per_atom": 5.9, "centre_eV": -10.57, "lower_mark_eV": -10.9, "upper_mark_eV": -9.7}, "Nb 4d": {"electrons_per_atom": 2.6, "centre_eV": -3.03, "lower_mark_eV": -3.9, "upper_mark_eV": -2.3}, "O 2p": {"electrons_per_atom": 5.1, "centre_eV": -1.58, "lower_mark_eV": -3.3, "upper_mark_eV": -0.3}}, "states_at_the_fermi_level_per_eV_per_atom": 0.38, "mean_states_per_eV_per_atom_in_ranges_from_the_fermi_level": {"−1.5 to 0 eV": 1.14, "−0.3 to 0 eV": 0.88, "0 to 0.3 eV": 0.13, "0 to 1.5 eV": 0.027}, "shares_at_the_fermi_level_percent": {"O 2p": 95, "Ba 5d": 2, "Sr 4d": 1, "the rest": 3}, "states_at_the_fermi_level_per_eV_per_atom_of_its_element": {"Ba 5d": 0.033, "Sr 4d": 0.04, "Nb 4d": 0.01, "O 2p": 0.6}}, "structure": {"cell": {"a": 13.32, "c": 8.816}, "sites": [["Ba", "4b", 0, 0.5, 0], ["Ba", "8c", 0.1051, 0.2022, 0.4703], ["Ba", "8c", 0.1087, 0.2082, 0.027], ["Sr", "8c", 0.0875, 0.735, 0.7522], ["Nb", "2a", 0, 0, 0.2278], ["Nb", "2a", 0, 0, 0.7223], ["Nb", "8c", 0.0927, 0.6939, 0.2507], ["O", "2a", 0, 0, 0.018], ["O", "2a", 0, 0, 0.5085], ["O", "8c", 0.0428, 0.8591, 0.2569], ["O", "8c", 0.0536, 0.334, 0.2542], ["O", "8c", 0.0576, 0.3751, 0.7499], ["O", "8c", 0.0634, 0.1323, 0.7529], ["O", "8c", 0.0867, 0.7139, 0.0288], ["O", "8c", 0.0897, 0.7103, 0.4759], ["O", "8c", 0.2292, 0.7498, 0.2529]], "relaxed_in": "r²SCAN", "starting_structure": "a guess, made by putting other elements into another crystal's structure, and relaxing or resizing it with learned potentials"}, "ground_state": {"method": "r²SCAN", "program": "our DFT code", "energy_above_hull_meV_per_atom": 28, "magnetic_order": "ferromagnetic", "kind_of_order_is_decided_in_this_method": false}, "notes_on_the_results": {"notes": ["Within 1.5 eV of the Fermi level the density of states, per eV and atom and averaged over about 0.1 eV, is highest (1.45) at −0.40 eV. It stays above half of that from −1.78 to −0.12 eV, which reaches beyond those 1.5 eV. Within 1.5 eV of the Fermi level it is lowest (0.000) at the upper end of that range.", "The remaining notes are on the crystal's structure and ground state.", "The crystal's relaxation began in space group P1 with 50 atoms in the primitive cell, and ended within 0.03 Å of the higher symmetry of space group I4.", "The magnetic order is undecided, since a rougher run with opposed spins, which are slight within the atomic spheres, ended near or below parallel spins and wasn't followed up.", "The ground state's Fermi level lies about 0.1 eV below a gap of about 4.0 eV, with 2 holes between them for every 50 atoms. A functional without exact exchange, or a high symmetry, can spread out a carrier that the real crystal traps."]}, "run_times": {"this_property": ["Our DFT code, r²SCAN single point with density of states, 2 runs (50 atoms, 80 k-points, 441-point k-mesh for the density of states, spin-polarised): 38 to 53 min each on 16 vCPUs (AMD EPYC).", "Of these, the runs added for the analysis of the shells (methods run: r²SCAN) used 14 vCPU-hours.", "Of these, the runs added for the analysis of the Fermi level (methods run: r²SCAN) used 10 vCPU-hours.", "A calculation may also rest on runs that weren't added for it."]}}